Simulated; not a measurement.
{"property": "local vibrational modes of a defect", "host": "In₀.₅Ga₀.₅As, with In and Ga in alternate (001) planes (the real alloy is mostly random)", "formula": "InGaAs2", "defect": "O on a site of As", "symbol": "O_As", "charge": "+1", "space_group_of_the_host": "P-4m2", "series": ["Local modes of an atom on a site of As in In₀.₅Ga₀.₅As, with In and Ga in alternate (001) planes (the real alloy is mostly random)", "Local modes of O_As in In₀.₅Ga₀.₅As, with In and Ga in alternate (001) planes (the real alloy is mostly random), by charge", "Local modes of O_As(+1) across hosts"], "method": "Every value is calculated by DFT, and not measured, in the plane-wave PAW program VASP 6.6.1, and is in the meta-GGA r²SCAN unless it's under another method's name. The cell has 64 sites, on the lattice of r²SCAN in our DFT code, with a shifted 2×2×2 k-mesh, a cutoff of 500 eV and the PAW files As_GW, Ga_d_GW, In_d and O_GW_new. Its charge has a uniform background, and its forces no correction for that. Each run began with a rough one in PBEsol, from neutral atoms, whose mismatch in charge can set off a BRMIX warning there. The form and spin that it starts from were the lowest at this charge in HSE06, in a search of many sites, shapes and spins in our DFT code, in which this charge is stable for some Fermi levels. That leaves out states whose carrier spreads into the host's bands. Such a search misses a lower form in about 4% of cases. r²SCAN relaxed that start, and moved the light atom (O#1) by ±0.02 Å along three axes. The other force constants began as the perfect supercell's in r²SCAN, with guessed springs for new bonds. Those that a local mode needs were then calculated, by further moves along it, until at least 95% of it lay along calculated moves. That analysis is by our own code. To compare methods, r²SCAN, the screened hybrid HSE06 and the GGAs PBEsol and RPBE were each set to relax the defect in a cell of 64 sites with one k-point, and to move it there along the highest of those modes, up to three (only the highest of a degenerate set), allowing for a small change in their shape. All keep that one lattice. Each method's own would change its values. There is no dispersion term, spin–orbit coupling, temperature or zero-point expansion of the lattice.", "lab_check": "For modes of heavier atoms, r²SCAN passed a check against 45 measured lines in semiconductors, with none in an oxide. It found no mode for one. Its harmonic values of the rest were 2.0% off on average and 9% at worst, and its changes between defects in one host were 8% off, with the right sign in 269 of the 270 that were over 3%. HSE06 was about 2% off, and PBEsol and RPBE 3 to 4% too low. Over both H and heavier atoms, 45 isotope shifts were 4.6% off. Most of the measured lines were read in abstracts, reviews and tables, and no mode in a gap of the host's bands was among them.", "known_error": "No larger cell was tried in this host. In silicon, a cell of this size with this k-mesh mostly gave wavenumbers up to 3% lower than one of 216 sites, and another structure for H beside Pt or Ag. Harder PAW files at 950 eV changed 115 defects' modes by 0.5% on average and 7% at most. Moving every atom changed three defects' by at most 0.2%. A mode near a band's edge can count as local in one cell and not in another, and one can be missed if it's weakly localised, above all in a gap, or if it lies mostly on a displaced neighbour. Under 1,000 cm⁻¹ HSE06's values, which come from its forces, are now and then rough. ", "definitions": "A local mode here lies outside the perfect crystal's phonon bands (over 1% above their top, or in a gap and 2.5% clear of them), and has at least 30% of its kinetic energy on the light atoms and their neighbours. The defect's other atoms may have modes of their own, which are given apart, and only where they were calculated and lie over 2% above the bands. The point group is that of the atoms within about 3 Å of the defect, to 0.05 Å. Modes that it makes degenerate are given as one, at their mean, since the cell's shape and its k-points can split them, and can lower the point group too. Wavenumbers are harmonic unless they're called anharmonic, and are for each element's commonest isotope. Whether a mode shows in infrared absorption or Raman scattering isn't calculated. A light atom's force constants and own wavenumbers are with every other atom held, along its three principal axes, and aren't lines of a spectrum. Its quartiles are those of the wavenumbers among which its kinetic energy along that axis is shared once all atoms move. Inside the host's bands these are rough, since they rest mostly on the perfect crystal's force constants, and are no sharp lines. A small v is a vacancy.", "notes": ["The perfect host's force constants were partly calculated with the PAW file In_d_GW in place of In_d."], "structure_in_r²SCAN": {"shape": "One O lies 0.64 Å from a 4-fold site of As, with 1 Ga at 1.94 Å and 2 In at 2.22 Å.", "point_group": "Cs", "atoms_Å": {"O#1": "0.000 0.000 0.000", "Ga#2": "-1.385 0.001 1.363", "In#3": "0.417 1.847 -1.159", "In#4": "0.419 -1.847 -1.158"}, "largest_force_left_eV/Å": 0.008}, "electrons_in_r²SCAN": {"net_spin_μB": 0, "least_gap_within_one_spin_at_the_k_point_eV": 1.1, "energies_of_other_net_spins_above_it_unrelaxed_with_64_sites_and_one_k_point_eV": {"2 μB": 1.18}}, "top_of_the_host's_phonon_bands_in_r²SCAN": "267 cm⁻¹, from the force constants of a perfect cell of 216 sites. Those lack the long-range field of the longest longitudinal optical waves, which may lie higher, or in a gap. Without that field a gap among the optical bands can also close, and a mode in it then isn't listed.", "local_modes": [{"r²SCAN_wavenumber_cm⁻¹": 452, "degeneracy": 1, "lies": "69% above the host's phonon bands", "motion": "It mainly stretches Ga#2–O#1.", "shares_of_its_kinetic_energy": {"O#1": 0.91, "Ga#2": 0.08}, "moves_for_a_longest_of_1": {"O#1": "0.64 0.00 -0.77", "Ga#2": "-0.10 0.00 0.10"}, "changes_of_bonds_with_those_moves": {"O#1–Ga#2": 1.14, "O#1–In#4": -0.54, "O#1–In#3": -0.54}, "direction_of_O#1's_move": "40° from the c axis", "isotopes_in_r²SCAN": [{"change": "¹⁸O in place of ¹⁶O at O#1", "wavenumber_cm⁻¹": 429, "shift_cm⁻¹": -23.5}], "by_method_with_64_sites_and_one_k_point_cm⁻¹": {"r²SCAN": 455, "HSE06": 454, "PBEsol": 441, "RPBE": 426}, "methods'_range_as_%_of_their_mean": 6.5}, {"r²SCAN_wavenumber_cm⁻¹": 387, "degeneracy": 1, "lies": "45% above the host's phonon bands", "shares_of_its_kinetic_energy": {"O#1": 0.94}, "moves_for_a_longest_of_1": {"O#1": "0.00 -1.00 0.00", "Ga#2": "0.00 0.06 0.00"}, "changes_of_bonds_with_those_moves": {"O#1–In#4": -0.88, "O#1–In#3": 0.88}, "direction_of_O#1's_move": "90° from the c axis", "isotopes_in_r²SCAN": [{"change": "¹⁸O in place of ¹⁶O at O#1", "wavenumber_cm⁻¹": 366, "shift_cm⁻¹": -20.8}], "by_method_with_64_sites_and_one_k_point_cm⁻¹": {"r²SCAN": 389, "HSE06": 392, "PBEsol": 383, "RPBE": 381}, "methods'_range_as_%_of_their_mean": 3.0}], "light_atoms_in_r²SCAN": [{"atom": "O#1", "neighbours_Å": {"Ga#2": 1.943, "In#4": 2.22, "In#3": 2.22}, "principal_axes": [{"axis": "-0.63 0.00 0.78", "force_constant_eV/Å²": 11.1, "own_wavenumber_cm⁻¹": 434, "quartiles_cm⁻¹": [450, 450, 450]}, {"axis": "0.00 1.00 0.00", "force_constant_eV/Å²": 8.36, "own_wavenumber_cm⁻¹": 377, "quartiles_cm⁻¹": [390, 390, 390]}, {"axis": "0.78 0.00 0.63", "force_constant_eV/Å²": 2.91, "own_wavenumber_cm⁻¹": 222, "quartiles_cm⁻¹": [200, 230, 260]}]}], "bonds_by_method_with_64_sites_and_one_k_point_Å": {"O#1–Ga#2": {"r²SCAN": 1.944, "HSE06": 1.938, "PBEsol": 1.938, "RPBE": 1.965}}, "host_crystal": {"primitive_cell_Å": ["4.1530 0.0000 0.0000", "0.0000 4.1530 0.0000", "0.0000 0.0000 5.9224"], "supercell_matrices": {"64 sites": [[2, -2, 0], [2, 2, 0], [0, 0, 2]]}}, "run_times": ["r²SCAN relaxation, force constants and local modes, in VASP, in the small cell, on a 2×2×2 k-mesh (64 atoms): 4,885 s on 32 vCPUs (AMD EPYC).", "r²SCAN relaxation and displacements, in VASP, in the small cell (64 atoms): 1,236 s on 16 vCPUs (AMD EPYC).", "HSE06 relaxation and displacements, in VASP, in the small cell (64 atoms): 1,812 s on 32 vCPUs (Intel Xeon).", "PBEsol relaxation and displacements, in VASP, in the small cell (64 atoms): 613 s on 16 vCPUs (Intel Xeon).", "RPBE relaxation and displacements, in VASP, in the small cell (64 atoms): 398 s on 16 vCPUs (AMD EPYC).", "r²SCAN single point at another spin, in VASP, in the small cell (64 atoms): 201 s on 32 vCPUs (AMD EPYC)."]}